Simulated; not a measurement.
{"formula": "FrCm2Cl8", "space_group": "Cmmm", "property": "magnetic ground state among collinear orders", "method": {"name": "r²SCAN+rVV10", "program": "dft", "known_error": "On compounds of Ce, Yb and the actinides in our tests, it told rightly whether a magnet has a net moment or is an antiferromagnet in 29 of 41, and gave moments to 30 of 43 that have no magnetic order."}, "notes": ["The moments are spins alone, and a site's is that within a sphere whose radius is about 0.4 of its atom's shortest bond.", "The values with spin–orbit coupling rest on a further run, with no atom moved and the spins started along c. All the others leave it out.", "Nearly all the compounds of Cm and Fr from which the hull is built are copies of like elements' compounds, so a missing competing phase is likelier than usual.", "Without a U, r²SCAN+rVV10 can turn an insulating oxide or halide with moments into a metal."], "caution": "Some of these results are doubtful; see the notes after them.", "values": {"magnetic_order": "antiferromagnetic", "kind_of_order_is_decided_in_this_method": true, "net_moment_μB_per_formula_unit": 0.0, "site_moments_μB": {"Cm": [6.69, -6.69]}, "with_spin_orbit": {"sizes_of_spin_moments_μB": {"Cm": 6.52}, "net_spin_moment_μB_per_formula_unit": 0.06}, "without_it_on_the_same_k_points": {"sizes_of_spin_moments_μB": {"Cm": 6.69}, "net_spin_moment_μB_per_formula_unit": 0.07}, "list_of_orders": [{"order": "spins opposed in all of the Cm–Cm pairs at 4.51 Å, all at 5.33 Å and all at 5.35 Å", "energy_meV_per_magnetic_atom": -1.5}, {"order": "spins opposed in half of the Cm–Cm pairs at 4.51 Å, all at 5.33 Å and all at 5.35 Å", "energy_meV_per_magnetic_atom": -1.5}, {"order": "spins opposed in none of the Cm–Cm pairs at 4.51 Å, all at 5.33 Å and none at 5.35 Å", "energy_meV_per_magnetic_atom": -1.2}, {"order": "the ground state's order (spins opposed in all of the Cm–Cm pairs at 4.51 Å, none at 5.33 Å and all at 5.35 Å)", "energy_meV_per_magnetic_atom": -0.3}, {"order": "parallel spins", "energy_meV_per_magnetic_atom": 0}]}, "structure": {"cell": {"a": 8.493, "b": 13.748, "c": 5.323}, "sites": [["Fr", "2a", 0, 0, 0], ["Cm", "4j", 0, 0.305, 0.5], ["Cl", "4i", 0, 0.2638, 0], ["Cl", "4l", 0, 0.5, 0.2474], ["Cl", "8q", 0.1915, 0.1363, 0.5]], "relaxed_in": "r²SCAN+rVV10", "starting_structure": "a guess, made by putting other elements into another crystal's structure, with its cell estimated from like compounds, by learned potentials and a fit to DFT's volumes"}, "ground_state": {"method": "r²SCAN+rVV10", "program": "dft", "energy_above_hull_meV_per_atom": 18}, "notes_on_the_results": {"notes": ["By their coarse meshes of k-points, the list's energies can be several meV off.", "The crystal's relaxation began in space group C2/m with 11 atoms in the primitive cell, and ended within 0.03 Å of the higher symmetry of space group Cmmm.", "Spins are opposed in all of the Cm–Cm pairs at 4.51 Å and in none at 5.32 Å. The spins form alternating (110) layers, 2.8 to 4.4 Å apart. The pairs that Cl bridges at over 140° are Cm–Cl–Cm at 5.32 Å (156°), all parallel.", "This is the lowest state found from 24 collinear starts. The list's distances and energies, per Cm, are from rougher runs with fewer k-points, on one structure close to the final one. With the two compared states relaxed and with the full k-points, this state lies 8.6 meV per Cm below parallel spins. The order that is lowest in the list ends 10.3 meV per Cm above this one. The list leaves out further states, from −0.2 up. In the list, the states at −0.3 and 0 are metals.", "The ground state's Fermi level lies about 1.4 eV below a gap of about 1.9 eV, with 1 hole between them for every 11 atoms.", "r²SCAN+rVV10 can choose the wrong magnetic order in a metal."]}}